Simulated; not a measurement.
{"film": "amorphous In–Ga–Zn oxide (In:Ga:Zn = 3:2:1)", "defect": "an oxygen vacancy", "series": "Oxygen vacancies in amorphous In–Ga–Zn oxide (In:Ga:Zn = 3:2:1), from site to site", "method": "Plane-wave PAW DFT in our DFT code, at the one k-point (¼, ¼, ¼) and at the film's own fixed lattice. r²SCAN found the structures, with the middle of a smooth cutoff at 330 eV in the searches and then at 540 eV. HSE06, DD-PBE0 and HISS are single points at those structures, at 510 eV. DD-PBE0 has 1/ε∞ = 0.267 of exact exchange, by the film's calculated ε∞, and HISS is a double range-separated hybrid. An even number of electrons was relaxed without spin, and then tested for a lower magnetic state in r²SCAN, but in the hybrids only at saddles with a narrow gap. \"HSE06, relaxed\" is no single point, but has each structure converged again in HSE06. At each charge DFT relaxed starting structures about the site, and for a full shell that stayed there a learned potential proposed more. The lowest form at the site was taken, which needn't be the lowest in the cell. Where hops were searched, it then settled, step by step, into any lower minimum that it reaches with its electrons kept, either over less than 0.2 eV or, if that minimum is no hop away, by a way no higher than its lowest hop. Values are for the settled form unless they say otherwise. A vacancy lies at that O site of the perfect film which is left over when all O are matched to those by the least movement, so it can move while trapped electrons stay on some of the same metals. An ionised one often settles at another site, and its main level then includes that move. Annealing, which wasn't done, would let an ionised one find lower sites and the glass close up further about it, and so raise its levels. A hop moves an O or H by over 1.5 Å to another site, or changes what an H is bonded to. It keeps any trapped electrons at every minimum and saddle on its way, and in r²SCAN has a barrier back of at least 0.15 eV. Its barrier is r²SCAN's highest saddle over the start, with no zero-point energy or correction for images. Where it has several, those within 0.1 eV of that one were tested too, and some lower ones, as where its prefactor is large. Its rate adds the waiting time over any of them that lengthens the wait by a quarter or more in some method. An untested one may still be the slowest. A rate is along that one way, and counts no time in any minimum but the start. A hop's end may fall further. A single hop may be undone, so these aren't the activation energies of diffusion. Climbing-image nudged elastic bands (NEBs) ran towards the likeliest neighbouring minima. A saddle was sought at each hump, and any that converged was relaxed down both sides, until saddles, or NEBs with no hump, joined the two ends, or a few rounds had run. The lowest hops found are given, with each sort of end in turn. Rates are from harmonic transition-state theory with quantum modes and no thermal expansion, times Skodje and Truhlar's tunnelling factor for a parabolic barrier. A prefactor is one saddle's rate divided by exp(−barrier/kT), so it includes the zero-point energy, which the barrier leaves out. Every method's rate has r²SCAN's prefactor, in which any other mode within 15 cm⁻¹ of zero counts as 15. The modes are the whole cell's, at the lower cutoff. Structures and charges are r²SCAN's. In, Ga and Zn count as bonded to O within 2.65, 2.35 and 2.5 Å, and to H within 2.45, 2.2 and 2.25. A bond to O is broken or made if it passes that by 0.15 Å on both sides. Coordinates are in Å from the O, the vacant site, the H or the middle of two H.", "film's_making": "The film is modelled by 8 cubic, periodic and stoichiometric cells of 174 atoms, with no surface and no hydrogen of their own. A learned potential cooled each from a melt, at 10 K/ps from 1,900 to 700 K, at no pressure. r²SCAN relaxed the cells to zero pressure, though a cube keeps a shear stress of about 1 GPa, and aged them: it put a vacancy (neutral, and +2) or a proton at each O, or a hydride beside each metal atom, relaxed, undid that and relaxed again, and kept any form that was over 0.04 eV lower with no O–O or metal–metal bond. A wider search can still find lower ones. A sputtered or ALD film isn't made so, and its structure may differ.", "known_errors": "At 34 sites r²SCAN's search was repeated with twice the effort and another seed. Of their 50 lowest barriers, 37 stayed within 0.05 eV. The rest moved by a median of 24%, and three several-fold, mostly as the defect began in another form. At the full cutoff and with opposite finite differences, 12 hops' r²SCAN prefactors moved by 0.08 of a decade (root mean square; 20%), but the harmonic approximation itself wasn't tested. Converged again in cells eight times as large, in r²SCAN at the lower cutoff, 61 barriers moved by 0.10 eV (root mean square; 12% of their mean), and most where the defect rearranges the film widely. Nine more had saddles whose filled level lay over r²SCAN's conduction edge or within 0.3 eV of it, and at least four of those ionised. Even with their electrons kept at the defect, the nine fell by 25% on average (17% in HSE06 at those structures), and two by over 75%. At the same structures, 31 r²SCAN barriers differed in VASP by 0.05 eV (root mean square; 6%). Against the RPA at the same structures, 36 barriers of defects with H were on average 12% lower in r²SCAN, and 7 to 8% in HSE06 and DD-PBE0, while HISS's scattered by 12%. For 24 of bare vacancies, the root mean square difference was 5% in HSE06 and DD-PBE0, 10% in r²SCAN and 14% in HISS. ", "lab_check": "We found no measured barrier or rate that is known to be this defect's, so these values are unchecked. Models of films' anneals and transistors' drift that were built on like calculations have missed their tests against measurements.", "cell": {"atoms": "In36 Ga24 Zn12 O102", "side_Å": 13.07, "film's_density_g/cm³": 6.15}, "site": "cell 1, site 159 (In2Ga2), an O that was chosen at random, apart from its cell's others", "charges": [{"charge": "+2", "start": {"vacant_O_site_in_the_perfect_film,_which_isn't_the_chosen_one": {"its_metals_(and_how_many_O_each_has)": "In at 2.23 Å (5 O), In at 2.24 Å (6 O), In at 2.28 Å (6 O), In at 2.33 Å (5 O)", "Bader_charge_e": -1.3, "electron's_potential_energy_over_the_mean_at_O_eV": 0.45}}, "search": "19 relaxations at neighbouring places, 27 NEBs and 34 saddles", "hops": [{"hop": "the vacancy moves", "saddles_on_the_way": 1, "film's_change": {"furthest_move": "O by 1.84 Å", "move_over_0.5_Å": "2 O", "bonds_broken": "1 In–O", "bonds_made": "1 In–O and 1 Zn–O"}, "saddle": {"its_unstable_mode_moves_most": "O", "moving_O's_metals": "In at 1.98 Å (4 O), In at 1.99 Å (5 O)", "atoms_within_3.5_Å_of_the_moving_O_xyz": "O 0.00 0.00 0.00; In 1.28 1.44 0.47; In -1.66 -0.86 0.70; O 0.46 0.28 -2.47; In -1.41 1.53 -1.87; O -2.56 -0.18 -1.37; O 0.68 1.64 2.45; O -1.65 2.75 -0.14; O -1.33 -0.76 2.85; Ga 0.75 -1.47 -2.83; O -0.96 -2.17 -2.55", "imaginary_wavenumber_cm⁻¹": 136}, "end": {"metals_about_the_emptied_site": "In3"}, "end_over_the_start_eV": {"r²SCAN": -0.23, "HSE06": -0.11, "DD-PBE0": -0.07, "HISS": 0.17, "HSE06, relaxed": -0.11}, "barrier_eV": {"r²SCAN": 0.23, "HSE06": 0.22, "DD-PBE0": 0.23, "HISS": 0.28, "HSE06, relaxed": 0.23}, "barrier's_range_across_methods": {"eV": 0.06, "percent_of_their_mean": 25}, "zero-point_change_eV": -0.02, "rates": {"100 °C": {"prefactor_THz": 3.2, "log10_of_the_rate_per_second": {"r²SCAN": 9.4, "HSE06": 9.5, "DD-PBE0": 9.4, "HISS": 8.7, "HSE06, relaxed": 9.5}, "range_in_decades": 0.8}, "250 °C": {"prefactor_THz": 3.0, "log10_of_the_rate_per_second": {"r²SCAN": 10.3, "HSE06": 10.3, "DD-PBE0": 10.3, "HISS": 9.8, "HSE06, relaxed": 10.3}, "range_in_decades": 0.6}, "400 °C": {"prefactor_THz": 2.9, "log10_of_the_rate_per_second": {"r²SCAN": 10.8, "HSE06": 10.8, "DD-PBE0": 10.7, "HISS": 10.4, "HSE06, relaxed": 10.8}, "range_in_decades": 0.4}}}, {"hop": "the vacancy moves", "saddles_on_the_way": 1, "film's_change": {"furthest_move": "O by 2.23 Å", "move_over_0.5_Å": "2 O", "bonds_broken": "2 In–O", "bonds_made": "2 In–O and 1 Ga–O"}, "saddle": {"its_unstable_mode_moves_most": "O", "moving_O's_metals": "In at 2.04 Å (5 O), In at 2.17 Å (5 O), In at 2.41 Å (6 O), In at 2.61 Å (5 O)", "atoms_within_3.5_Å_of_the_moving_O_xyz": "O 0.00 0.00 0.00; In 1.03 1.16 1.33; In -1.28 0.50 -1.68; In 1.62 -1.78 0.00; In -1.46 -0.73 2.04; O -0.46 -2.33 1.16; O -1.96 -1.41 -1.51; O 2.29 -0.58 1.62; O -0.26 2.20 -2.21; O -0.54 1.91 2.46; O 1.00 3.01 0.28; Zn -1.14 -2.92 -0.72; O 0.65 -2.92 -1.41", "imaginary_wavenumber_cm⁻¹": 109}, "end": {"metals_about_the_emptied_site": "In3Zn"}, "end_over_the_start_eV": {"r²SCAN": -0.2, "HSE06": -0.05, "DD-PBE0": -0.01, "HISS": 0.23, "HSE06, relaxed": -0.08}, "barrier_eV": {"r²SCAN": 0.29, "HSE06": 0.41, "DD-PBE0": 0.43, "HISS": 0.6, "HSE06, relaxed": 0.4}, "barrier's_range_across_methods": {"eV": 0.31, "percent_of_their_mean": 73}, "zero-point_change_eV": -0.04, "rates": {"100 °C": {"prefactor_THz": 17.0, "log10_of_the_rate_per_second": {"r²SCAN": 9.3, "HSE06": 7.7, "DD-PBE0": 7.4, "HISS": 5.1, "HSE06, relaxed": 7.9}, "range_in_decades": 4.2}, "250 °C": {"prefactor_THz": 15.0, "log10_of_the_rate_per_second": {"r²SCAN": 10.4, "HSE06": 9.2, "DD-PBE0": 9.0, "HISS": 7.3, "HSE06, relaxed": 9.3}, "range_in_decades": 3.0}, "400 °C": {"prefactor_THz": 14.0, "log10_of_the_rate_per_second": {"r²SCAN": 10.9, "HSE06": 10.1, "DD-PBE0": 9.9, "HISS": 8.6, "HSE06, relaxed": 10.2}, "range_in_decades": 2.3}}}, {"hop": "the vacancy moves", "saddles_on_the_way": 2, "film's_change": {"furthest_move": "O by 2.38 Å", "move_over_0.5_Å": "4 O", "bonds_broken": "3 Ga–O and 1 Zn–O", "bonds_made": "4 In–O and 1 Zn–O"}, "saddle": {"its_unstable_mode_moves_most": "O", "moving_O's_metals": "Ga at 1.78 Å (4 O), Ga at 1.79 Å (4 O)", "atoms_within_3.5_Å_of_the_moving_O_xyz": "O 0.00 0.00 0.00; Ga 0.93 1.16 -0.98; Ga 0.08 -1.79 0.03; O -0.25 2.56 -0.87; O -1.47 -2.09 0.98; O 1.76 -2.41 0.47; O 2.52 1.74 -0.37; O 1.52 0.56 -2.63; O -0.56 -2.62 -1.54; In -2.13 1.77 -1.66; Zn -2.38 -0.83 2.10; In 0.75 0.42 3.29; Zn 3.13 -0.94 1.09; O 0.73 2.63 2.11", "imaginary_wavenumber_cm⁻¹": 82}, "end": {"metals_about_the_emptied_site": "InGa2Zn"}, "end_over_the_start_eV": {"r²SCAN": 0.54, "HSE06": 0.75, "DD-PBE0": 0.78, "HISS": 1.02, "HSE06, relaxed": 0.72}, "barrier_eV": {"r²SCAN": 0.88, "HSE06": 1.02, "DD-PBE0": 1.04, "HISS": 1.2, "HSE06, relaxed": 0.99}, "barrier's_range_across_methods": {"eV": 0.32, "percent_of_their_mean": 31}, "zero-point_change_eV": -0.04, "rates": {"100 °C": {"prefactor_THz": 22.0, "log10_of_the_rate_per_second": {"r²SCAN": 1.4, "HSE06": -0.4, "DD-PBE0": -0.8, "HISS": -2.9, "HSE06, relaxed": -0.1}, "range_in_decades": 4.3}, "250 °C": {"prefactor_THz": 20.0, "log10_of_the_rate_per_second": {"r²SCAN": 4.8, "HSE06": 3.5, "DD-PBE0": 3.2, "HISS": 1.7, "HSE06, relaxed": 3.7}, "range_in_decades": 3.1}, "400 °C": {"prefactor_THz": 19.0, "log10_of_the_rate_per_second": {"r²SCAN": 6.7, "HSE06": 5.6, "DD-PBE0": 5.5, "HISS": 4.3, "HSE06, relaxed": 5.8}, "range_in_decades": 2.4}}}]}, {"charge": "0", "start": {"vacant_O_site_in_the_perfect_film": {"its_metals_(and_how_many_O_each_has)": "Ga at 1.98 Å (5 O), Ga at 2.11 Å (5 O), In at 2.12 Å (5 O), In at 2.19 Å (6 O)", "Bader_charge_e": -1.3, "electron's_potential_energy_over_the_mean_at_O_eV": -0.21}, "trapped_electrons": {"of_the_highest_filled_level": "In with 5 O has 17% (and gains 0.58 e), In with 4 O has 15% (and gains 0.51 e)", "closest_of_those_metals": "In–In at 2.87 Å, against 3.23 in the perfect film"}}, "search": "13 relaxations at neighbouring places, 12 NEBs and 12 saddles", "ionising": "It can give electrons to the conduction band. In r²SCAN the lowest such way found has its top 0.34 eV over the start. That is only an upper bound, and has no rate, since the band lies well over its true edge at this k-point. That way is lower than any hop that was found at this charge, so in r²SCAN it would probably ionise first.", "hops": [{"hop": "the vacancy moves", "saddles_on_the_way": 1, "film's_change": {"furthest_move": "O by 2.26 Å", "move_over_0.5_Å": "5 O and 1 Zn", "bonds_broken": "1 In–O, 1 Ga–O and 2 Zn–O", "bonds_made": "2 In–O and 1 Ga–O"}, "saddle": {"its_unstable_mode_moves_most": "O", "moving_O's_metals": "Zn at 1.96 Å (3 O), Ga at 2.16 Å (4 O), In at 2.36 Å (6 O), In at 2.61 Å (5 O)", "atoms_within_3.5_Å_of_the_moving_O_xyz": "O 0.00 0.00 0.00; Zn -0.56 0.03 1.88; Ga 1.72 -1.27 0.28; In -0.42 1.95 -1.27; In -0.76 -2.47 -0.36; O 2.63 0.27 0.85; O 1.18 -2.13 -1.36; O -1.78 -1.34 -1.74; O -2.40 0.67 1.50; In -2.89 0.10 -0.62; In 0.44 -0.82 -2.94; Ga 2.73 1.52 -0.52; O 1.45 2.81 -0.49; O -0.17 1.15 -3.25", "imaginary_wavenumber_cm⁻¹": 172}, "end": {"trapped_electrons": {"of_the_highest_filled_level": "Ga with 3 O has 25% (and gains 0.78 e), In with 5 O has 10% (and gains 0.29 e)", "closest_of_those_metals": "Ga–In at 2.66 Å, against 2.94 in the perfect film"}, "metals_about_the_emptied_site": "InGaZn"}, "end_over_the_start_eV": {"r²SCAN": 1.48, "HSE06": 1.52, "DD-PBE0": 1.53, "HISS": 1.52, "HSE06, relaxed": 1.51}, "barrier_eV": {"r²SCAN": 1.79, "HSE06": 1.99, "DD-PBE0": 2.08, "HISS": 2.38, "HSE06, relaxed": 2.0}, "barrier's_range_across_methods": {"eV": 0.59, "percent_of_their_mean": 29}, "zero-point_change_eV": -0.05, "rates": {"100 °C": {"prefactor_THz": 120.0, "log10_of_the_rate_per_second": {"DD-PBE0": -14.0}}, "250 °C": {"prefactor_THz": 100.0, "log10_of_the_rate_per_second": {"DD-PBE0": -6.0}}, "400 °C": {"prefactor_THz": 96.0, "log10_of_the_rate_per_second": {"DD-PBE0": -1.6}}}, "notes": ["At the saddle, in r²SCAN, HSE06, HISS and relaxed HSE06, the highest filled level lies over the conduction edge or within 0.3 eV of it, so in a larger cell the band may take its electrons."]}]}], "note_on_the_runs": "A run of rough relaxations has up to four, with the time of all and the steps of the longest.", "run_times": ["rough r²SCAN relaxations of a search, in our DFT code, 10 runs (173 atoms): 144 to 534 s each on 8 vCPUs (AMD EPYC).", "rough r²SCAN bands, with their saddles and descents, in our DFT code, 39 runs (173 atoms): 146 to 1,345 s each on 8 vCPUs (AMD EPYC, Intel Xeon).", "r²SCAN saddle search and single point, in our DFT code, 4 runs (173 atoms): 182 to 486 s each on 8 vCPUs (AMD EPYC).", "single points in HSE06, DD-PBE0, HISS, with the search for lower states, in our DFT code, 8 runs (173 atoms): 38 to 104 s each on one H200.", "HSE06 saddle search and single point, in our DFT code, 4 runs (173 atoms): 27 to 34 s each on one H200.", "r²SCAN relaxation and single point, in our DFT code, 5 runs (173 atoms): 151 to 240 s each on 8 vCPUs (AMD EPYC).", "HSE06 relaxation and single point, in our DFT code, 4 runs (173 atoms): 21 to 23 s each on one H200.", "the whole cell's rough r²SCAN force constants, by finite differences, in our DFT code, 6 runs (173 atoms): 162 to 181 s each on one H200."]}